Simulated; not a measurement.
{"property": "cleavage with guests", "host": "Al", "host_structure": "fcc", "plane": "(1 1 1)", "guest": "H between sites", "coverage": "3.63 per nm², which is 1 in 4 of the plane's own cells", "series": ["The cleavage of fcc Al on (1 1 1), with guests between sites, 1 in 4 cells", "The cleavage of fcc Al on (1 1 1), with H between sites"], "definition": "The guests lie in an ordered sheet at the cut. The work of separation is the energy to part the crystal at a cut, per unit area, and so is the sum of the two new faces' energies. The rigid one moves the two sides apart with no atom relaxed, and the traction is its slope with the opening. The relaxed work's change for each guest is the guest's energy on the new face less that in the crystal, which is the segregation energy in Rice and Wang's theory of embrittlement. A negative one weakens the crystal. The number of guests is fixed, as in a fast fracture, and every cell is neutral. The relaxed work takes them from their lowest form in the crystal to their lowest on a face, and the rigid one parts the crystal as it has relaxed around them. The rigid values are those of one cut. The cut one layer further along, or one that leaves the guests on the other half, can be weaker. Other defects of the same atoms in the crystal, such as a guest on a host atom's site, with that atom pushed out, weren't searched, and may be lower. The z axis is the plane's normal, so a slab's upper face is (1 1 1).", "method": "r²SCAN in VASP 6.6.1 (a patched build), on 28 sites that are 16.1 Å thick, in a cell of 5.64 × 5.64 Å at 60°, with about 12.5 Å of vacuum once they're apart. The learned potential PET-MAD ranked the plane's cuts, of which r²SCAN's lowest was taken, and searched the clean faces for a reconstruction in this cell. It then relaxed the guest from a grid over the faces and from just under them, and from the crystal's empty spheres near the cut, in 142 relaxations. r²SCAN relaxed the lowest forms, and every value and structure here is DFT's. In the crystal the plane's lattice and the cell's lean were held, and its height relaxed on the coarser mesh, so the traction at no opening isn't quite zero. The guest was given no moment of its own in its relaxations. Proposed forms in which a layer peels off, or a whole dense plane of a clean face slides onto other sites, were left out, since in a metastable crystal they begin another phase. The slab's middle, with 4 of its atoms, was held as in the crystal. The rest was relaxed on 48 k-points, and the energy is on 121 k-points, with Methfessel–Paxton smearing of 0.4 eV and, where its faces differ, a dipole correction. A relaxation had that only if the slab has a gap and its two vacuum levels differ by over 1 eV. The closed cell has the same points in the plane, and its cut was opened by lengthening its third vector, with fewer points along that as it opens, which can move the curve's tail by up to 3% of the work. All values are from plane waves to 600 eV and the PAW datasets Al and H_GW. Stresses were corrected for the basis's Pulay stress. The clean cells were run without spin. PBEsol, RPBE and r²SCAN+rVV10 repeated the key energies, and the traction at r²SCAN's peak, as single points on its structures, strained to their own lattices, but for r²SCAN+rVV10, which is on r²SCAN's. The other functionals had the starting moments of r²SCAN's magnetic states, and tried no others. Bader's charges are from critic2. Neighbours are listed out to 3.44 Å, or to 1.22 times the nearest one's distance if that is more, and gaps are those on the k-mesh. There is no spin–orbit coupling, zero-point motion or temperature.", "known_errors": "On the cases calculated so far, the main method passed its check against published measurements, most of them taken from abstracts or at second hand: against hydrogen's measured heats of adsorption on metals, less those of solution, the sign was right in 16 of 16. The size was off by 27% (0.19 eV) at the median of 16, and typically 1.3 times the measured one, and the order was right in 96% of the pairs whose measurements differ by over 30%. In a few tests, a finer k-mesh, a thicker slab or single points in a second code, our DFT code, moved a guest's change in the relaxed work by about 0.01 eV, or under 1% of its cell's work. A harder search of 9 random cases moved none by over 0.01 eV. Those forms are included, but a face, or a guest on a site, may have a lower one too. The changes in the rigid work and the traction depend far more on the guest's form, and on how it lies to the cut: with N in AlN, two equally low forms give the first as 0.0 and −1.0 eV. ", "change_in_the_relaxed_work_eV_per_guest": {"r2SCAN": -0.63, "PBEsol": -0.52, "RPBE": -0.55, "r2SCAN+rVV10": -0.62}, "agreement_on_that_change": "The methods agree on the sign. They span 0.11 eV, or 19% of their mean size.", "change_in_the_relaxed_work_percent": {"r2SCAN": -19.5, "PBEsol": -15.4, "RPBE": -20.4, "r2SCAN+rVV10": -16.4}, "change_in_the_rigid_work_eV_per_guest": {"r2SCAN": -0.55, "PBEsol": -0.45, "RPBE": -0.48, "r2SCAN+rVV10": -0.54}, "change_in_the_peak_traction_percent": {"r2SCAN": -17.6, "PBEsol": -12.0, "RPBE": -15.0, "r2SCAN+rVV10": -16.7}, "agreement_on_the_traction's_change": "The methods agree on the sign. They span 5.6 percentage points, or 37% of their mean size.", "relaxed_work_of_separation_J_per_m2": {"with_guests": {"r2SCAN": 1.522, "PBEsol": 1.653, "RPBE": 1.205, "r2SCAN+rVV10": 1.842}, "clean": {"r2SCAN": 1.89, "PBEsol": 1.954, "RPBE": 1.514, "r2SCAN+rVV10": 2.2}}, "peak_traction_GPa": {"with_guests": {"r2SCAN": 11.2, "PBEsol": 10.7, "RPBE": 9.19, "r2SCAN+rVV10": 11.7}, "clean": {"r2SCAN": 13.6, "PBEsol": 12.1, "RPBE": 10.8, "r2SCAN+rVV10": 14.0}}, "cut": {"bonds_broken_in_the_cell": "12 Al–Al of 2.82 Å", "outermost_atoms": "4 Al on both faces", "gap_between_its_atomic_planes_ang": 2.3}, "perfect_crystal_r2SCAN": {"space_group": "Fm-3m (225)", "conventional_cell_to_which_the_indices_refer": {"a_ang": 3.988}, "atoms": [{"element": "Al", "neighbours_ang": "12 Al at 2.820", "bader_charge_e": 0.0}]}, "guest_in_the_crystal_r2SCAN": {"distance_from_the_cut's_middle_ang": 0.49, "neighbours_ang": "4 Al at 1.828, 6 Al at 3.277, 3 Al at 3.317, 3 Al at 3.368", "bader_charge_e": -1.22, "expansion_along_the_normal_on_the_coarser_mesh_ang": 0.05, "that_on_the_finer_mesh_estimated_from_its_remaining_stress_ang": 0.11, "starts_on_the_coarser_mesh": [{"start": "one of the search's", "ended": "as the one given"}, {"start": "one of the search's", "energy_eV": 0.07, "distance_from_the_cut's_middle_ang": 0.03, "neighbours_ang": "3 Al at 2.011, 3 Al at 2.040, 1 Al at 3.433"}, {"start": "a shake of the best", "energy_eV": 0.0}], "structure": {"cell_ang": [[5.64, 0.0, 0.0], [2.82, 4.884, 0.0], [-2.82, -1.628, 16.17]], "atoms_ang": ["Al 1.422 0.819 1.152", "Al 2.830 1.632 3.465", "Al 4.242 2.447 5.761", "Al 5.650 3.260 8.072", "Al 7.062 4.075 10.361", "Al 8.459 4.882 12.664", "Al 9.882 5.704 14.860", "Al 2.775 3.294 1.205", "Al 4.242 4.078 3.465", "Al 5.647 4.892 5.784", "Al 7.062 5.706 8.072", "Al 8.469 6.519 10.381", "Al 9.882 7.347 12.664", "Al 11.291 8.146 15.019", "Al 4.242 0.753 1.205", "Al 5.655 1.632 3.465", "Al 7.062 2.442 5.784", "Al 8.474 3.260 8.072", "Al 9.882 4.072 10.381", "Al 11.306 4.882 12.664", "Al 12.702 5.702 15.019", "Al 5.709 3.294 1.205", "Al 7.062 4.075 3.520", "Al 8.477 4.892 5.784", "Al 9.882 5.704 8.088", "Al 11.295 6.519 10.381", "Al 12.702 7.332 12.701", "Al 14.113 8.146 15.019", "H 1.422 -2.437 0.518"]}}, "guest_on_a_face_r2SCAN": {"face": "upper", "height_over_the_host's_outermost_atom_ang": 0.9, "neighbours_ang": "3 Al at 1.903, 3 Al at 3.379", "bader_charge_e": -0.98, "work_function_eV": {"upper_face": 3.97, "lower_face": 4.09}, "starts_on_the_coarser_mesh": [{"start": "one of the search's", "ended": "as the one given"}, {"start": "one of the search's", "energy_eV": 0.07, "face": "upper", "height_over_the_host's_outermost_atom_ang": 1.61, "neighbours_ang": "1 Al at 1.610"}, {"start": "a shake of the best", "energy_eV": 0.0}], "structure": {"cell_ang": [[5.64, 0.0, 0.0], [2.82, 4.884, 0.0], [0.0, 0.0, 26.3]], "atoms_ang": ["Al 1.409 0.814 6.201", "Al 2.820 1.628 8.532", "Al 4.229 2.442 10.835", "Al 5.640 3.256 13.158", "Al 7.041 4.065 15.467", "Al 8.459 4.885 17.737", "Al 9.832 5.677 20.091", "Al 2.820 3.257 6.201", "Al 4.230 4.071 8.531", "Al 5.640 4.885 10.835", "Al 7.050 5.698 13.158", "Al 8.460 6.523 15.467", "Al 9.873 7.325 17.801", "Al 11.280 8.185 20.091", "Al 4.231 0.814 6.201", "Al 5.640 1.627 8.531", "Al 7.051 2.442 10.835", "Al 8.460 3.256 13.158", "Al 9.879 4.065 15.467", "Al 11.279 4.890 17.801", "Al 12.729 5.676 20.090", "Al 5.640 3.256 6.211", "Al 7.051 4.071 8.531", "Al 8.460 4.884 10.836", "Al 9.870 5.698 13.158", "Al 11.280 6.513 15.483", "Al 12.685 7.325 17.801", "Al 14.099 8.141 20.096", "H 2.814 1.632 20.998"]}}, "clean_slab_r2SCAN": {"work_function_eV": 4.08, "largest_move_from_the_crystal's_sites_ang": 0.04}, "rigid_opening_with_guests_r2SCAN": {"columns": ["opening_ang", "energy_J_per_m2", "traction_GPa"], "rows": ["0 | 0.0 | -0.57", "0.25 | 0.142 | 9.66", "0.45 | 0.356 | 11.2", "0.65 | 0.571 | 10.2", "0.9 | 0.798 | 8.12", "1.4 | 1.12 | 4.9", "2.2 | 1.387 | 2.21", "apart | 1.572 | –"]}, "rigid_opening_clean_r2SCAN": {"columns": ["opening_ang", "energy_J_per_m2", "traction_GPa"], "rows": ["0 | 0.0 | 0.33", "0.25 | 0.172 | 11.3", "0.45 | 0.427 | 13.6", "0.65 | 0.695 | 12.9", "0.9 | 0.986 | 10.3", "1.4 | 1.387 | 5.84", "2.2 | 1.692 | 2.41", "apart | 1.893 | –"]}, "run_times": ["r²SCAN relaxation of the crystal, in VASP (1 atoms): 97 s on 16 vCPUs (AMD EPYC).", "a search of cuts and their faces on the learned potential PET-MAD (7 atoms): 77 s on 16 vCPUs (AMD EPYC).", "r²SCAN relaxation of a slab, in VASP (7 atoms): 46 s on 16 vCPUs (AMD EPYC).", "r²SCAN relaxation of a slab, from a shake, in VASP (7 atoms): 198 s on 16 vCPUs (AMD EPYC).", "a search of faces in a wider cell on the learned potential PET-MAD (28 atoms): 206 s on 16 vCPUs (AMD EPYC).", "r²SCAN relaxation of a slab, in VASP, 3 runs (28 to 29 atoms): 111 to 701 s each on 32 vCPUs (AMD EPYC, Intel Xeon).", "r²SCAN relaxation of a slab, from a shake, in VASP, 2 runs (28 to 29 atoms): 603 to 769 s each on 32 vCPUs (AMD EPYC).", "a search of a guest's sites on the learned potential PET-MAD (28 atoms): 45 s on 16 vCPUs (AMD EPYC).", "r²SCAN single point of the closed cell, in VASP, 3 runs (28 to 29 atoms): 97 to 218 s each on 32 vCPUs (AMD EPYC, Intel Xeon).", "r²SCAN single point of a slab, in VASP, 4 runs (28 to 29 atoms): 180 to 431 s each on 32 vCPUs (AMD EPYC).", "r²SCAN single point of a partly opened cut, in VASP, 12 runs (28 to 29 atoms): 151 to 345 s each on 32 vCPUs (AMD EPYC, Intel Xeon).", "PBEsol relaxation of the crystal, in VASP (1 atoms): 20 s on 16 vCPUs (AMD EPYC).", "PBEsol single point of the closed cell, in VASP, 2 runs (28 to 29 atoms): 127 to 165 s each on 32 vCPUs (AMD EPYC).", "PBEsol single point of a slab, in VASP, 4 runs (28 to 29 atoms): 73 to 232 s each on 32 vCPUs (AMD EPYC, Intel Xeon).", "PBEsol single point of a partly opened cut, in VASP, 2 runs (28 to 29 atoms): 100 to 141 s each on 32 vCPUs (AMD EPYC).", "RPBE relaxation of the crystal, in VASP (1 atoms): 23 s on 16 vCPUs (AMD EPYC).", "RPBE single point of the closed cell, in VASP, 2 runs (28 to 29 atoms): 101 to 125 s each on 32 vCPUs (AMD EPYC).", "RPBE single point of a slab, in VASP, 4 runs (28 to 29 atoms): 60 to 127 s each on 32 vCPUs (AMD EPYC, Intel Xeon).", "RPBE single point of a partly opened cut, in VASP, 2 runs (28 to 29 atoms): 90 to 137 s each on 32 vCPUs (AMD EPYC, Intel Xeon).", "r²SCAN+rVV10 single point of the closed cell, in VASP, 2 runs (28 to 29 atoms): 144 to 185 s each on 32 vCPUs (AMD EPYC, Intel Xeon).", "r²SCAN+rVV10 single point of a slab, in VASP, 4 runs (28 to 29 atoms): 183 to 536 s each on 32 vCPUs (AMD EPYC).", "r²SCAN+rVV10 single point of a partly opened cut, in VASP, 2 runs (28 to 29 atoms): 379 to 382 s each on 32 vCPUs (AMD EPYC, Intel Xeon).", "a search of a guest's sites under the faces on the learned potential PET-MAD (28 atoms): 31 s on 16 vCPUs (Intel Xeon).", "a search of a guest's sites in the crystal on the learned potential PET-MAD (28 atoms): 98 s on 16 vCPUs (AMD EPYC).", "r²SCAN relaxation of the crystal with its guest, in VASP, 2 runs (29 atoms): 157 to 270 s each on 32 vCPUs (AMD EPYC).", "r²SCAN relaxation of the crystal with its guest, from a shake, in VASP (29 atoms): 995 s on 32 vCPUs (AMD EPYC)."]}